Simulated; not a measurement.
{"series": "Single impacts of Xe at 25 eV on bare faces of the class: layered, along the normal, aimed at a point 0.1 Å from the highest atom of the first element in the host's formula", "what_changes": "the material or face, and with it the cell", "about": "These values are gathered from the members' own records, and the series may have further members that aren't given here. A pair of members is compared in the methods that have both. The methods disagree on it if two put it in opposite orders, each by more than any stated margin, and it's otherwise too close to tell if one is within that margin. Signs are counted likewise. A percentage is null where the mean size is within the margin. Agreement between methods doesn't show that they're right.", "quantities": [{"quantity": "the share of its energy that the projectile takes away, in %", "methods_and_checks": [{"for": ["a free monolayer of h-BN", "a monolayer of MoS₂", "a monolayer of WSe₂"], "about": "Each value is from one trajectory of a neutral atom into a slab at rest, by Born–Oppenheimer dynamics in VASP in the functional that is named. It hasn't been checked against measurements. The periodic cells are small, which can change what leaves and the damage. Such cells were tested against much larger ones with Ar, on a learned potential. Where either cell lost an atom off its top, both lost as many in about 70%. The counts of broken bonds differed by 28% of their mean. Bonds are judged by distance."}, {"for": ["a free sheet of graphene"], "about": "Each value is from one trajectory of a neutral atom into a slab at rest, by Born–Oppenheimer dynamics in VASP in the functional that is named. In r²SCAN this method passed our check against measured scattering and trapping of noble gases on graphite, which doesn't test damage or sputtering. The periodic cells are small, which can change what leaves and the damage. Such cells were tested against much larger ones with Ar, on a learned potential. Where either cell lost an atom off its top, both lost as many in about 70%. The counts of broken bonds differed by 28% of their mean. Bonds are judged by distance."}], "members": [{"member": "a free monolayer of h-BN", "note": "It's left out, since part of the rebound probably comes from the small cell. Its own record lists a doubt."}, {"member": "a free sheet of graphene", "note": "It's left out, since part of the rebound probably comes from the small cell. Its own record lists a doubt."}, {"member": "a monolayer of MoS₂", "note": "In r²SCAN: The Xe is reflected, and keeps 5.20 eV (20.8% of its energy). Nothing else leaves within 700 fs. No bond is left broken or new. Its own record lists a doubt.", "r²SCAN": 20.8}, {"member": "a monolayer of WSe₂", "note": "In r²SCAN: The Xe is reflected, and keeps 3.95 eV (15.8% of its energy). Nothing else leaves within 360 fs. No bond is left broken or new.", "r²SCAN": 15.8}]}, {"quantity": "the projectile's greatest depth beneath the host's highest atom, in Å", "methods_and_checks": [{"for": ["a free monolayer of h-BN", "a monolayer of MoS₂", "a monolayer of WSe₂"], "about": "Each value is from one trajectory of a neutral atom into a slab at rest, by Born–Oppenheimer dynamics in VASP in the functional that is named. It hasn't been checked against measurements."}, {"for": ["a free sheet of graphene"], "about": "Each value is from one trajectory of a neutral atom into a slab at rest, by Born–Oppenheimer dynamics in VASP in the functional that is named. In r²SCAN this method passed our check against measured scattering and trapping of noble gases on graphite, which doesn't test damage or sputtering."}], "members": [{"member": "a free monolayer of h-BN", "note": "Its own record lists a doubt.", "r²SCAN": -0.39}, {"member": "a free sheet of graphene", "note": "Its own record lists a doubt.", "r²SCAN": -0.61}, {"member": "a monolayer of MoS₂", "note": "Its own record lists a doubt.", "r²SCAN": -0.32}, {"member": "a monolayer of WSe₂", "r²SCAN": -0.55}]}, {"quantity": "the greatest kinetic energy of any of the slab's atoms, in eV", "methods_and_checks": [{"for": ["a free monolayer of h-BN", "a monolayer of MoS₂", "a monolayer of WSe₂"], "about": "Each value is from one trajectory of a neutral atom into a slab at rest, by Born–Oppenheimer dynamics in VASP in the functional that is named. It hasn't been checked against measurements."}, {"for": ["a free sheet of graphene"], "about": "Each value is from one trajectory of a neutral atom into a slab at rest, by Born–Oppenheimer dynamics in VASP in the functional that is named. In r²SCAN this method passed our check against measured scattering and trapping of noble gases on graphite, which doesn't test damage or sputtering."}], "members": [{"member": "a free monolayer of h-BN", "note": "Its own record lists a doubt.", "r²SCAN": 2.08}, {"member": "a free sheet of graphene", "note": "Its own record lists a doubt.", "r²SCAN": 2.03}, {"member": "a monolayer of MoS₂", "note": "Its own record lists a doubt.", "r²SCAN": 2.82}, {"member": "a monolayer of WSe₂", "r²SCAN": 2.59}]}, {"quantity": "the potential energy at the step with the greatest force on the projectile, in eV", "methods_and_checks": ["Single points in VASP on structures from one r²SCAN trajectory for each member, counted from the slab at rest and the projectile far away. All the methods share those structures, and what an impact leaves is partly chance, so their agreement doesn't make a jump between members a trend. No such energy has been checked against a measurement."], "members": [{"member": "a free monolayer of h-BN", "note": "Its own record lists a doubt.", "r²SCAN": 8.48, "r²SCAN+rVV10": 8.25, "PBEsol": 7.63, "RPBE": 8.74}, {"member": "a free sheet of graphene", "note": "Its own record lists a doubt.", "r²SCAN": 9.02, "r²SCAN+rVV10": 8.77, "PBEsol": 8.09, "RPBE": 9.14}, {"member": "a monolayer of MoS₂", "note": "Its own record lists a doubt.", "r²SCAN": 10.92, "r²SCAN+rVV10": 10.64, "PBEsol": 9.64, "RPBE": 11.2}, {"member": "a monolayer of WSe₂", "r²SCAN": 14.75, "r²SCAN+rVV10": 14.46, "PBEsol": 13.3, "RPBE": 15.06}], "agreement": {"margin": 0.2, "all methods": {"on_each_member's_sign": {"agree": 4, "disagree": 0}, "on_each_pair's_order": {"agree": 6, "disagree": 0}}, "r²SCAN+rVV10 against r²SCAN": {"on_each_member's_sign": {"agree": 4, "disagree": 0}, "on_each_pair's_order": {"agree": 6, "disagree": 0}, "mean_difference": -0.262, "mean_absolute_difference_as_percent_of_the_mean_size": 2.4, "mean_absolute_difference_in_changes_between_members_as_percent_of_their_mean_size": 1.0}, "PBEsol against r²SCAN": {"on_each_member's_sign": {"agree": 4, "disagree": 0}, "on_each_pair's_order": {"agree": 6, "disagree": 0}, "mean_difference": -1.13, "mean_absolute_difference_as_percent_of_the_mean_size": 10.4, "mean_absolute_difference_in_changes_between_members_as_percent_of_their_mean_size": 10.4}, "RPBE against r²SCAN": {"on_each_member's_sign": {"agree": 4, "disagree": 0}, "on_each_pair's_order": {"agree": 6, "disagree": 0}, "mean_difference": 0.243, "mean_absolute_difference_as_percent_of_the_mean_size": 2.2, "mean_absolute_difference_in_changes_between_members_as_percent_of_their_mean_size": 2.8}}}]}